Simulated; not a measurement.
{"reaction": "TaBr5 + HCl → TaBr4Cl + HBr", "what": "Protolysis in the gas: the Cl of HCl takes the place of Br on Ta, and that leaves with its H.", "about": "One reaction of two uncharged molecules in the gas. The first is a precursor for atomic layer or chemical vapour deposition, a fragment of one or the product of its earlier exchanges, and the other a co-reactant, etchant, by-product or radical that it may meet. Such reactions run where doses overlap, and are only analogues of those on a surface. The reaction was listed by rule, so the same pair may react faster in another way, and its molecules may never have been made. Each is taken as a monomer, though some, such as BH3 and many of Al's, dimerise. Formulas show which atoms are joined, and no multiple bonds.", "method": {"program": "PySCF 2.15.1, in Gaussian basis sets with density fitting. Elements beyond Kr have scalar-relativistic core potentials, and lighter ones no relativity.", "search": "The learned potential OrbMol-v2 searched each molecule's shapes, conformers and spins. It sought the path from random guesses with the bonds half made, and by drawing the free molecules together, and followed each saddle down on both sides. Isomers of one complex are taken to interconvert freely.", "structures": "The lowest few forms of each molecule and the lowest path's saddles were relaxed in ωB97X-D3(BJ), in def2-TZVP with def2-SVP on C and H. So were that path's intermediates, and the reactants' complex and the deepest one where the potential binds them by over 34 kJ/mol, in one whole spin. That functional also gave the harmonic vibrations (by finite differences), the dipoles, the Mayer bond orders and the Hirshfeld charges, whose free atoms are spherical, spin-restricted Hartree–Fock ones.", "energies": "Single points on those structures in def2-TZVPD, with no counterpoise correction. ωB97M-V is the main method, and each molecule has the spin that is lowest in it. Open shells are unrestricted, and so is a singlet saddle, pair's complex or molecule with a partly filled d shell, where ωB97X-D3(BJ) finds that lower. Those states were tested for stability only in that functional, from which the others start. The d⁰ molecules of Cr, Ru and Os were tested too, unless a doubt says otherwise, but are taken as open shells only where all four functionals prefer that by 8 kJ/mol or more, since exact exchange favours it. Other singlet molecules are restricted and untested. r²SCAN has no exact exchange, and usually puts barriers too low. Spin–orbit coupling is left out, but for the levels of free O, OH and halogen atoms, which are from separate first-order PBE0 runs in our DFT code.", "CCSD(T)": "On restricted Hartree–Fock orbitals with a frozen core, in def2-TZVPP, plus MP2's change on going to def2-QZVPP. It isn't extrapolated to a complete basis. Transition metals' outer s and p shells, and the d shells of Ga to Br and In to I, are correlated in these valence bases with no counterpoise correction, which overbinds their saddles and complexes (by up to 26 kJ/mol, or 39%, in a few tests in MP2).", "thermal_terms": "Ideal gases at 1 bar, of rigid rotors with unscaled harmonic vibrations, each in one conformer. The entropy of modes under about 100 cm⁻¹ is damped by Grimme's formula. All the methods share these terms.", "rates": "Transition-state theory from the free reactants over each saddle, with Eckart's tunnelling. That is in series with their meeting, as hard spheres 5 Å across, and with the products' parting, by detailed balance with such a meeting (or for a single product, with its falling apart at kT/h). They're forward rates, in the limit of high pressure, with any complex in a steady state. An error of 10 kJ/mol changes one eightfold at 300 °C. The shared entropies' error can be tenfold too, and isn't in the spread."}, "known_errors": ["Against measurements on small molecules, ωB97M-V missed three of our five marks. Its reaction enthalpies are off by 7 kJ/mol on average (8%) in 27 cases with no transition metal, which passed, and by 20 (24%) in 14 with one, which missed. Its 16 rates of abstraction are off threefold on average, which passed. Its 12 other rates are off twentyfold, and their changes between like cases by 106%, which missed. The worst are its only two of transition metals: Ti(NMe2)4 with NH3 is ten million times too slow, for no known reason, and Fe(CO)4 with H2, which changes spin, 20,000 times too fast. Its 20 activation energies are off by 7 kJ/mol (42%), which missed. In that order CCSD(T), which lacks that Ti case, is off by 6%, 16%, elevenfold, eightfold and 21%. Four more cases have no calculated rate. Nearly all the rates are of silanes and germanes, and none is of Mo, W, Ru, Rh or Ir, nor of an exchange between centres, a silylation, an addition to an oxo or a transfer of O.", "In 47 random cases with a rate, most of them small, a separate search from other random starts gave one over ten times higher in 1 (2%), by 300,000 times, and over ten times lower in 2.", "DFT refines only the potential's lowest saddle for a stage, unless that fails. "], "molecules": {"TaBr5": {"spin": "singlet", "reacting_bonds": ["Ta–Br 2.46 Å, order 1.15"], "charges_e": ["Ta +0.48"], "dipole_D": 0.01, "symmetry_number": 6}, "HCl": {"spin": "singlet", "reacting_bonds": ["H–Cl 1.28 Å, order 0.99"], "dipole_D": 1.26, "symmetry_number": 1}, "TaBr4Cl": {"spin": "singlet", "reacting_bonds": ["Ta–Cl 2.31 Å, order 1.17"], "charges_e": ["Ta +0.50"], "dipole_D": 0.05, "symmetry_number": 3}, "HBr": {"spin": "singlet", "reacting_bonds": ["H–Br 1.42 Å, order 0.99"], "dipole_D": 0.95, "symmetry_number": 1}}, "reaction_enthalpy_at_298_K_kJ_mol": {"ωB97M-V": -4.8, "PW6B95-D3(BJ)": -1.3, "PBE0-D3(BJ)": -1.4, "r²SCAN-D4": -4.6, "CCSD(T)": -0.3, "range": "4.5 kJ/mol, of values near zero", "signs": "too near zero to tell"}, "of_which_zero_point_kJ_mol": -0.6, "reaction_entropy_at_298_K_J_mol_K": 8.4, "ωB97M-V_reaction_free_energy_at_1_bar_kJ_mol": {"100 °C": -8.1, "200 °C": -9.2, "300 °C": -10.3, "400 °C": -11.4}, "paths": [{"whole_spin": "singlet", "tries": 192, "path": "The lowest found. A lower one may exist.", "stages": [{"saddle_between": "the reactants' complex and the products' complex, by descents in DFT", "imaginary_mode_cm-1": "555i", "enthalpy_over_the_free_reactants_at_298_K_kJ_mol": {"ωB97M-V": 16.6, "PW6B95-D3(BJ)": 11.9, "PBE0-D3(BJ)": 5.2, "r²SCAN-D4": 2.7, "CCSD(T)": 13.8, "range": "13.9 kJ/mol, 138% of their mean size", "signs": "agree"}, "of_which_zero_point_kJ_mol": -3.5, "entropy_at_298_K_J_mol_K": -143.0, "parting": ["Ta–Br 2.73 Å, order 0.59", "H–Cl 1.59 Å, order 0.40"], "forming": ["Ta–Cl 2.54 Å, order 0.65", "H–Br 1.66 Å, order 0.50"], "charge_on_the_first_reactants_atoms_e": 0.0, "structure_Å": "Ta 0.00 0.00 0.00; Br 0.25 2.28 0.86; Br -0.66 -2.31 -0.47; Br -2.65 0.37 0.54; Br 2.35 -0.49 0.09; Br -0.33 0.72 -2.27; Cl -0.36 -0.63 2.44; H -1.76 -0.18 1.83"}]}], "rates": {"°C": [100, 200, 300, 400], "log10_rate_constant_cm3_per_molecule_and_s": {"ωB97M-V": [-16.1, -15.5, -15.0, -14.7], "PW6B95-D3(BJ)": [-15.5, -15.0, -14.6, -14.3], "PBE0-D3(BJ)": [-14.5, -14.2, -14.0, -13.8], "r²SCAN-D4": [-14.2, -13.9, -13.8, -13.6], "CCSD(T)": [-15.7, -15.2, -14.8, -14.5], "range": [1.9, 1.6, 1.2, 1.1]}, "ωB97M-V_log10_chance_per_collision": [-6.7, -6.1, -5.7, -5.4], "ωB97M-V_limited_at_300_°C_by": "a saddle", "ωB97M-V_tunnelling_factor_at_the_highest_saddle": [1.2, 1.1, 1.1, 1.1]}, "run_times": ["search over shapes, conformers and spins, with the learned potential OrbMol-v2, 4 runs (2 to 6 atoms): 10 to 25 s each on 4 vCPUs (AMD EPYC).", "ωB97X-D3(BJ) relaxations and vibrations, and single points in four functionals, in PySCF, 2 runs (6 atoms): 1,462 to 1,615 s each on 8 vCPUs (AMD EPYC).", "ωB97X-D3(BJ) relaxations and vibrations, and single points in four functionals, in PySCF, 2 runs (2 atoms): 8 to 10 s each on 4 vCPUs (AMD EPYC).", "search for a reaction's path, with the learned potential OrbMol-v2, 2 runs (8 atoms): 88 to 221 s each on 16 vCPUs (AMD EPYC, Intel Xeon).", "ωB97X-D3(BJ) saddle search and vibrations, and single points in four functionals, in PySCF (8 atoms): 3,200 s on 16 vCPUs (AMD EPYC).", "CCSD(T) in a triple-zeta basis, and MP2 in that and a quadruple-zeta one, in PySCF, 2 runs (6 to 8 atoms): 2,667 to 5,601 s each on 32 vCPUs (AMD EPYC).", "CCSD(T) in a triple-zeta basis, and MP2 in that and a quadruple-zeta one, in PySCF, 2 runs (2 atoms): 4 to 6 s each on 4 vCPUs (AMD EPYC).", "CCSD(T) in a triple-zeta basis, and MP2 in that and a quadruple-zeta one, in PySCF (6 atoms): 2,182 s on 16 vCPUs (AMD EPYC)."]}